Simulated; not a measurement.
{"formula": "Sc2SiSb", "space_group": "Cmcm", "property": "Bader charges", "method": {"name": "r²SCAN, with Bader's analysis of the density", "program": "our DFT code", "known_error": "In our tests on over 100 crystals, our DFT code's and VASP's mean charges of an element differed by 0.01 e in the median, and by about 0.3 e at most, in perchlorates, where our DFT code's match a calculation with all the electrons."}, "notes": ["Sites are numbered by element in the order of the structure's list, and are given only where an element's atoms differ by 0.05 e or more.", "A Bader charge is not an oxidation state: in a salt it's usually smaller, and in an alloy it also counts how the atoms share the space.", "Our own script averages the atoms' charges, and gives any maximum of the density on a bond between two like atoms of a non-metal or metalloid to those atoms.", "Electrons between the atoms, as in an electride, count as an atom's unless the density has a maximum there.", "The values leave out spin–orbit coupling."], "structure": {"cell": {"a": 4.164, "b": 21.63, "c": 3.854}, "sites": [["Sc", "4c", 0, 0.0588, 0.25], ["Sc", "4c", 0, 0.3274, 0.25], ["Si", "4c", 0, 0.4619, 0.25], ["Sb", "4c", 0, 0.1894, 0.25]], "relaxed_in": "r²SCAN", "starting_structure": "a guess, made by putting other elements into a known structure and scaling its cell"}, "values": {"mean_charges_e": {"Sc": 1.51, "Si": -1.43, "Sb": -1.59}, "charges_of_unlike_sites_e": {"Sc1": 1.48, "Sc2": 1.54}, "mean_basin_volumes_Å3": {"Sc": 12.1, "Si": 26.8, "Sb": 35.8}}, "ground_state": {"method": "r²SCAN", "program": "our DFT code", "energy_above_hull_meV_per_atom": 96, "magnetic_order": "none"}, "run_times": {"this_property": ["Our DFT code, r²SCAN single point with Bader charges (8 atoms, 528 k-points): 20 s on 4 vCPUs (AMD EPYC)."]}}